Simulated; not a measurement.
{"formula": "FrCl5", "space_group": "C2/m", "property": "effective masses", "method": {"name": "r²SCAN+rVV10 without spin–orbit coupling or phonons, as the bare bands' conductivity masses, averaged over each edge's carriers at 300 K", "program": "The DFT code and BoltzTraP2 26.3.1", "known_error": "In our tests against HSE06 with spin–orbit coupling, r²SCAN's mean masses were 8% off for the electrons of 12 semiconductors and 13% off for the holes of nine, which were mostly too light."}, "notes": ["A carrier's mass is the harmonic mean over directions.", "The distance to the next band is the least at one k-point, among the states within 0.1 eV of the edge.", "Coordinates of k are in the reciprocal axes of the conventional cell.", "The remaining notes are on the crystal's structure and ground state.", "Nearly all the compounds of Fr from which the hull is built are copies of like elements' compounds, so a missing competing phase is likelier than usual.", "DFT overbinds the Cl₃⁻ ion. In our test of the free ion, Cl⁻ and Cl₂ bind by 1.07 eV in CCSD(T), but by 1.50 in r²SCAN and 1.29 in HSE06. So a crystal that holds it can seem more stable than it is, by about that difference for each ion. In our tests on three salts of Br₃⁻ and I₃⁻, which are measured from the solid halogens, r²SCAN and HSE06 differed by under 0.1 eV, against 0.6 to 0.7 for those of F₃⁻.", "The gap of a halide in r²SCAN+rVV10 is typically 25 to 35% too narrow, by our tests."], "caution": "The crystal's structure or ground state is in some doubt; see the notes after the results.", "structure": {"cell": {"a": 9.266, "b": 6.651, "c": 7.421, "beta": 126.18}, "sites": [["Fr", "2a", 0, 0, 0], ["Cl", "2c", 0, 0, 0.5], ["Cl", "4i", 0.285, 0, 0.8228], ["Cl", "4i", 0.4442, 0, 0.5856]], "relaxed_in": "r²SCAN+rVV10", "starting_structure": "a guess, made by putting other elements into another crystal's structure, with its cell estimated from like compounds, by learned potentials and a fit to DFT's volumes"}, "values": {"electron_mass_mₑ": 0.57, "electron_masses_by_direction_mₑ": {"at 16° from the normal to the bc plane": 0.2, "along b": 9.8, "at 16° from c": 10}, "electron_density_of_states_mass_mₑ": 3.0, "effective_density_of_conduction_states_at_300_K_per_cm3": 1.3e+20, "conduction_bottom_at": "zone-boundary point k = (0, 0, 0.5)", "distance_to_the_next_conduction_band_eV": 0.48, "hole_mass_mₑ": 2.6, "hole_masses_by_direction_mₑ": {"at 19° from a": 1.6, "at 19° from the normal to the ab plane": 2.8, "along b": 6.2}, "hole_density_of_states_mass_mₑ": 5.3, "effective_density_of_valence_states_at_300_K_per_cm3": 3e+20, "valence_top_at": "zone-boundary point k = (0.5, 0.5, −0.5)", "distance_to_the_next_valence_band_eV": 0.04}, "ground_state": {"method": "r²SCAN+rVV10", "program": "dft", "energy_above_hull_meV_per_atom": 0, "magnetic_order": "none"}, "notes_on_the_results": {"notes": ["The remaining notes are on the crystal's structure and ground state.", "The crystal's relaxation began in space group Cm with 6 atoms in the primitive cell, and ended within 0.03 Å of the higher symmetry of space group C2/m.", "The crystal's strongest bonds, judged by their lengths, formed layers before its relaxation, and now form a three-dimensional network."]}, "run_times": {"this_property": ["r²SCAN+rVV10 single point with band energies (6 atoms, 48 k-points, bands at 88 k-points): 35 s on 4 vCPUs (Intel Xeon).", "r²SCAN+rVV10 single point with band energies, 4 runs (6 atoms, 48 k-points): from 12 s (bands at 264 k-points) to 26 s (bands at 320 k-points) on 16 vCPUs (Intel Xeon), summing to 68 s.", "BoltzTraP2, band interpolation and Boltzmann transport (6 atoms, 5 bands, 595 irreducible k-points): 8 s on 4 vCPUs (Intel Xeon).", "Together these used 21 vCPU-minutes."]}}